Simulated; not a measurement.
{"film": "amorphous In–Ga–Zn oxide (In:Ga:Zn = 1:2:1)", "defect": "an added N₂ molecule", "method": "Plane-wave PAW DFT in our DFT code, at the one k-point (¼, ¼, ¼) and at the film's own fixed lattice. r²SCAN found the structures, with the middle of a smooth cutoff at 330 eV in the searches and then at 540 eV. HSE06, DD-PBE0 and HISS are single points at those structures, at 510 eV. DD-PBE0 has 1/ε∞ = 0.287 of exact exchange, by the film's calculated ε∞, and HISS is a double range-separated hybrid. An even number of electrons was relaxed without spin, and then tested for a lower magnetic state in r²SCAN, but not in the hybrids. \"HSE06, relaxed\" is no single point, but has each structure converged again in HSE06. At each charge DFT relaxed starting structures about the site. Where a first round of those gave a form of the wanted sort, with an even number of electrons, a learned potential proposed more. The lowest form of that sort was taken, which needn't be the lowest in the cell. Where hops were searched, it then settled, step by step, into any lower minimum that it reaches with its charge kept, either over less than 0.2 eV or, if that minimum is no hop away, by a way no higher than its lowest hop. The film wasn't annealed about it. Only whole, neutral N₂ was searched. The first starts lay within about 3.5 Å of the chosen O, and were followed wherever they relaxed to. No dispersion correction was added, which would lower a molecule's energy in the film. Its turning and rattling are treated as harmonic vibrations, which is crude in a wide void. A formation energy counts from the free molecule at rest. A site that has no such form, as one that traps nothing, has no value. Two sites that lead to one form count once. Each quantity is over the sites that have it in all the methods shown, if there are at least four, and a method that lacks over a fifth of its sites isn't shown. Any groups are by the metals about the defect's anion, or for a level or a filling about the O that was taken out.", "film's_making": "The film is modelled by 8 cubic, periodic and stoichiometric cells of 171 atoms, with no surface and no hydrogen of their own. A learned potential cooled each from a melt, at 10 K/ps from 1,900 to 700 K, at no pressure. r²SCAN relaxed the cells to zero pressure, though a cube keeps a shear stress of about 1 GPa, and aged them: it put a vacancy (neutral, and +2) or a proton at each O, or a hydride beside each metal atom, relaxed, undid that and relaxed again, and kept any form that was over 0.04 eV lower with no O–O or metal–metal bond. A wider search can still find lower ones. A sputtered or ALD film isn't made so, and its structure may differ.", "known_errors": {"levels": "At 30 sites of ten such defects in three compositions, r²SCAN's search was repeated with up to twice the starts and other random shakes. Of their 55 forms, 51 kept their energy within 0.05 eV. The other four differed by 0.3 to 0.5 eV (20 to 35% of r²SCAN's mean gap), two each way, so a search can miss a lower form. In cells four times as large, relaxed again in r²SCAN at the lower cutoff and with no new search, 55 formation energies moved by 0.13 eV, and 39 levels by 0.12 (root mean squares; both about 9% of that gap). Those of charged added O, of two holes and of two trapped electrons moved by up to 0.5. At the same structures, 16 r²SCAN levels differed in VASP by 0.04 eV, and 47 formation energies by 0.08 (root mean squares; 3 and 6% of that gap)."}, "lab_check": {"levels": "No energy or level of this defect in an amorphous film was compared with a measurement, so those and their trends with composition are unchecked."}, "density_g/cm³": 5.66, "sites": "8 in 8 cells, each an O that was chosen beside its cell's widest void", "of_which_had_their_hops_searched,_and_so_could_settle_lower": 7, "mean_gap_eV": {"r²SCAN": 1.59, "HSE06": 2.73, "DD-PBE0": 3.8, "HISS": 3.67, "HSE06, relaxed": 2.78}, "the formation energy at charge 0, in eV": {"sites": 8, "mean": {"r²SCAN": 0.74, "HSE06": 1.08, "DD-PBE0": 1.03, "HISS": 0.91, "HSE06, relaxed": 1.08}, "standard_deviation": {"r²SCAN": 0.26, "HSE06": 0.26, "DD-PBE0": 0.24, "HISS": 0.23, "HSE06, relaxed": 0.26}, "least": {"r²SCAN": 0.47, "HSE06": 0.79, "DD-PBE0": 0.74, "HISS": 0.6, "HSE06, relaxed": 0.79}, "most": {"r²SCAN": 1.1, "HSE06": 1.41, "DD-PBE0": 1.33, "HISS": 1.22, "HSE06, relaxed": 1.42}}}